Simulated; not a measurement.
{"series": "Selective deposition: each precursor on a layer of tBuCOOH [pivalic acid] on bare Mo(110)", "what_changes": "the precursor", "about": "These values are gathered from the members' own records, and the series may have further members that aren't given here. A pair of members is compared in the methods that have both. The methods disagree on it if two put it in opposite orders, each by more than any stated margin, and it's otherwise too close to tell if one is within that margin. Signs are counted likewise. A percentage is null where the mean size is within the margin. Agreement between methods doesn't show that they're right.", "quantities": [{"quantity": "the whole precursor's adsorption energy on the full layer, in eV", "methods_and_checks": ["Plane-wave PAW DFT on slabs in the DFT code. Learned potentials proposed the structures, r²SCAN+rVV10 converged them, and any other method is a single point on those. Energies have no zero-point terms. Each member has the fastest of its searched reactions, by transition-state theory at 250 °C and 10 Pa, so the sort can change along the series. A product can fall back until its by-product leaves, or until a further step uses it up, which is assumed to take a second. An H atom that splits off an arriving molecule on a metal is assumed not to return. The layer is one packing in a small periodic cell, on an ideal slab, and a missing molecule repeats in every cell. A real layer has a range of gaps, and boundaries and dirt, and can spread aside to make room. A co-reactant can also change it, as by hydrolysing a silane's remaining ligands. So these numbers don't say whether a real film grows. No barrier in a layer has been checked against a measurement. Forty cases on layers were searched again, from another seed and with twice the effort. In r²SCAN+rVV10, 76 bound states moved by 0.06 eV on average (5% of the binding), and three were lower by 0.2 to 0.9 eV. 126 reactions' tops moved by 0.15 eV (13% of their mean distance from the gas's level): 12 were lower by 0.2 to 1.3 eV, and 14 higher by 0.2 to 1.0. So the fastest rate at 250 °C moved over a hundredfold on 17 of 75 faces. Both searches share their potentials and their rules for sites, and can miss the same path. These are calculated steps on ideal slabs, and no forecast of whether or where a film grows, even where the methods agree. A rule that we built on such steps called 22 of 50 published cases of selective deposition rightly (44%), where always saying “no selectivity” gets 25."], "members": [{"member": "Mo(CO)₆ [hexacarbonylmolybdenum]", "r²SCAN+rVV10": -0.45, "rev-vdW-DF2": -0.31, "optB88-vdW": -0.54}, {"member": "MoCl₅ [molybdenum pentachloride]", "note": "It's held by a transfer of charge, with no bond, and so this depends on its coverage.", "r²SCAN+rVV10": -1.14, "rev-vdW-DF2": -0.81, "optB88-vdW": -1.0}, {"member": "MoO₂Cl₂ [dichlorodioxomolybdenum]", "note": "It binds more strongly beyond a barrier to its entry.", "r²SCAN+rVV10": -0.48, "rev-vdW-DF2": -0.35, "optB88-vdW": -0.53}], "agreement": {"margin": 0.1, "all methods": {"on_each_member's_sign": {"agree": 3, "disagree": 0}, "on_each_pair's_order": {"agree": 2, "disagree": 0, "too_close_to_tell": 1}}, "rev-vdW-DF2 against r²SCAN+rVV10": {"on_each_member's_sign": {"agree": 3, "disagree": 0}, "on_each_pair's_order": {"agree": 2, "disagree": 0, "too_close_to_tell": 1}, "mean_difference": 0.2, "mean_absolute_difference_as_percent_of_the_mean_size": 29.0, "mean_absolute_difference_in_changes_between_members_as_percent_of_their_mean_size": 29.0}, "optB88-vdW against r²SCAN+rVV10": {"on_each_member's_sign": {"agree": 3, "disagree": 0}, "on_each_pair's_order": {"agree": 2, "disagree": 0, "too_close_to_tell": 1}, "mean_difference": 0.0, "mean_absolute_difference_as_percent_of_the_mean_size": 13.5, "mean_absolute_difference_in_changes_between_members_as_percent_of_their_mean_size": 33.3}}}, {"quantity": "the energy of the fastest reaction's top on the full layer, from the reactants, in eV", "methods_and_checks": ["Plane-wave PAW DFT on slabs in the DFT code. Learned potentials proposed the structures, r²SCAN+rVV10 converged them, and any other method is a single point on those. Energies have no zero-point terms. Each member has the fastest of its searched reactions, by transition-state theory at 250 °C and 10 Pa, so the sort can change along the series. A product can fall back until its by-product leaves, or until a further step uses it up, which is assumed to take a second. An H atom that splits off an arriving molecule on a metal is assumed not to return. The layer is one packing in a small periodic cell, on an ideal slab, and a missing molecule repeats in every cell. A real layer has a range of gaps, and boundaries and dirt, and can spread aside to make room. A co-reactant can also change it, as by hydrolysing a silane's remaining ligands. So these numbers don't say whether a real film grows. No barrier in a layer has been checked against a measurement. Forty cases on layers were searched again, from another seed and with twice the effort. In r²SCAN+rVV10, 76 bound states moved by 0.06 eV on average (5% of the binding), and three were lower by 0.2 to 0.9 eV. 126 reactions' tops moved by 0.15 eV (13% of their mean distance from the gas's level): 12 were lower by 0.2 to 1.3 eV, and 14 higher by 0.2 to 1.0. So the fastest rate at 250 °C moved over a hundredfold on 17 of 75 faces. Both searches share their potentials and their rules for sites, and can miss the same path. These are calculated steps on ideal slabs, and no forecast of whether or where a film grows, even where the methods agree. A rule that we built on such steps called 22 of 50 published cases of selective deposition rightly (44%), where always saying “no selectivity” gets 25."], "members": [{"member": "Mo(CO)₆ [hexacarbonylmolybdenum]", "note": "[O]* + Mo(CO)₆ → [O]Mo(CO)₅* + CO, where the inhibitor's group is in square brackets. It rises to its products."}, {"member": "MoCl₅ [molybdenum pentachloride]", "note": "MoCl₅ → MoCl₄* + Cl*, where the product has changes beyond this equation (1 more Cl parted from the Mo). Its top is a constrained structure, and no saddle. Somewhere on its path inhibitors have moved across the face, with no barrier calculated for that. Somewhere on its path other bonds changed too, or an inhibitor was pushed up.", "r²SCAN+rVV10": -1.07, "rev-vdW-DF2": -0.55, "optB88-vdW": -0.82}, {"member": "MoO₂Cl₂ [dichlorodioxomolybdenum]", "note": "MoO₂Cl₂ → MoOCl₂* + O*. Its top is a constrained structure, and no saddle. Somewhere on its path inhibitors have moved across the face, with no barrier calculated for that.", "r²SCAN+rVV10": -0.19, "rev-vdW-DF2": 0.04, "optB88-vdW": -0.14}], "agreement": {"margin": 0.1, "all methods": {"on_each_member's_sign": {"agree": 1, "disagree": 0, "too_close_to_tell": 1}, "on_each_pair's_order": {"agree": 1, "disagree": 0}}, "rev-vdW-DF2 against r²SCAN+rVV10": {"on_each_member's_sign": {"agree": 1, "disagree": 0, "too_close_to_tell": 1}, "on_each_pair's_order": {"agree": 1, "disagree": 0}, "mean_difference": 0.375, "mean_absolute_difference_as_percent_of_the_mean_size": 59.5, "mean_absolute_difference_in_changes_between_members_as_percent_of_their_mean_size": 33.0}, "optB88-vdW against r²SCAN+rVV10": {"on_each_member's_sign": {"agree": 2, "disagree": 0}, "on_each_pair's_order": {"agree": 1, "disagree": 0}, "mean_difference": 0.15, "mean_absolute_difference_as_percent_of_the_mean_size": 23.8, "mean_absolute_difference_in_changes_between_members_as_percent_of_their_mean_size": 22.7}}}, {"quantity": "the whole precursor's adsorption energy on the layer with one molecule missing, in eV", "methods_and_checks": ["Plane-wave PAW DFT on slabs in the DFT code. Learned potentials proposed the structures, r²SCAN+rVV10 converged them, and any other method is a single point on those. Energies have no zero-point terms. Each member has the fastest of its searched reactions, by transition-state theory at 250 °C and 10 Pa, so the sort can change along the series. A product can fall back until its by-product leaves, or until a further step uses it up, which is assumed to take a second. An H atom that splits off an arriving molecule on a metal is assumed not to return. The layer is one packing in a small periodic cell, on an ideal slab, and a missing molecule repeats in every cell. A real layer has a range of gaps, and boundaries and dirt, and can spread aside to make room. A co-reactant can also change it, as by hydrolysing a silane's remaining ligands. So these numbers don't say whether a real film grows. No barrier in a layer has been checked against a measurement. Forty cases on layers were searched again, from another seed and with twice the effort. In r²SCAN+rVV10, 76 bound states moved by 0.06 eV on average (5% of the binding), and three were lower by 0.2 to 0.9 eV. 126 reactions' tops moved by 0.15 eV (13% of their mean distance from the gas's level): 12 were lower by 0.2 to 1.3 eV, and 14 higher by 0.2 to 1.0. So the fastest rate at 250 °C moved over a hundredfold on 17 of 75 faces. Both searches share their potentials and their rules for sites, and can miss the same path. These are calculated steps on ideal slabs, and no forecast of whether or where a film grows, even where the methods agree. A rule that we built on such steps called 22 of 50 published cases of selective deposition rightly (44%), where always saying “no selectivity” gets 25."], "members": [{"member": "Mo(CO)₆ [hexacarbonylmolybdenum]", "r²SCAN+rVV10": -0.84, "rev-vdW-DF2": -0.7, "optB88-vdW": -0.94}, {"member": "MoCl₅ [molybdenum pentachloride]", "note": "No sound bound state of the whole precursor was found, but a pose reacted as DFT relaxed it."}, {"member": "MoO₂Cl₂ [dichlorodioxomolybdenum]", "r²SCAN+rVV10": -4.23, "rev-vdW-DF2": -3.79, "optB88-vdW": -3.83}], "agreement": {"margin": 0.1, "all methods": {"on_each_member's_sign": {"agree": 2, "disagree": 0}, "on_each_pair's_order": {"agree": 1, "disagree": 0}}, "rev-vdW-DF2 against r²SCAN+rVV10": {"on_each_member's_sign": {"agree": 2, "disagree": 0}, "on_each_pair's_order": {"agree": 1, "disagree": 0}, "mean_difference": 0.29, "mean_absolute_difference_as_percent_of_the_mean_size": 11.4, "mean_absolute_difference_in_changes_between_members_as_percent_of_their_mean_size": 8.8}, "optB88-vdW against r²SCAN+rVV10": {"on_each_member's_sign": {"agree": 2, "disagree": 0}, "on_each_pair's_order": {"agree": 1, "disagree": 0}, "mean_difference": 0.15, "mean_absolute_difference_as_percent_of_the_mean_size": 9.9, "mean_absolute_difference_in_changes_between_members_as_percent_of_their_mean_size": 14.7}}}]}